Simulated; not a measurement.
{"material": "amorphous Si₅₄Mg₃₀Al₁₆ oxide", "family": "silicate, aluminate and oxynitride glasses", "design": {"Al": 16, "Mg": 30, "Sr": 0, "La": 0, "Y": 0, "Sc": 0, "Ta": 0, "Ti": 0, "nitrogen": 0}, "nominal_atomic_percent": {"Si": 20.61, "Mg": 11.45, "Al": 6.11, "O": 61.83}, "method": "One small cell of this glass, which a learned potential quenched from the melt. r²SCAN in the DFT code relaxed the atoms without spin, in a cell whose volume the potential had set, and HSE06 was run on the result. A gap lies between a cell's highest filled and lowest empty levels at Γ, so tail and defect states count. The formation energy is from the elements' crystals and O₂ and N₂ molecules, with no correction. The quench is many orders of magnitude faster than any real melt's, and the glass has no hydrogen or pores, so a deposited film may be denser or lighter. This composition may crystallise or unmix when it is really melted.", "check_against_measurements": "None of these values has been checked against measurements.", "atoms_in_the_cell": {"Al": 4, "Mg": 10, "O": 50, "Si": 17}, "shows_crystalline_order": false, "formation_energy_ev_per_atom": -2.972, "r2scan_gap_ev": 4.801, "hse06_gap_ev": 5.896, "relaxation": {"converged": true, "steps": 8, "energy_change_ev": -0.069, "largest_force_left_ev_per_angstrom": 0.015}, "structure_from_the_learned_potential": {"cubic_cell_side_angstrom": 10.241, "positions_angstrom": {"Al": [[1.943, 2.185, 8.174], [0.802, 4.606, 2.399], [4.664, 1.043, 6.125], [8.261, 6.132, 5.203]], "Mg": [[8.843, 5.126, 0.586], [6.917, 2.39, 8.189], [4.639, 8.438, 1.369], [5.957, 8.168, 4.216], [4.406, 2.668, 10.233], [5.524, 5.45, 2.287], [7.58, 7.278, 8.296], [5.867, 9.859, 9.313], [1.376, 4.745, 9.45], [6.24, 4.972, 9.343]], "O": [[7.461, 6.582, 10.231], [1.013, 4.296, 4.076], [2.614, 6.512, 9.781], [6.83, 1.92, 2.384], [3.894, 6.698, 1.914], [10.003, 2.237, 5.1], [6.151, 1.612, 10.032], [6.507, 7.119, 2.459], [8.66, 1.661, 0.324], [8.617, 0.762, 6.786], [2.933, 1.34, 9.498], [4.373, 4.857, 6.314], [4.694, 9.353, 3.189], [8.702, 6.307, 6.945], [4.21, 1.722, 2.32], [6.089, 0.884, 7.215], [2.653, 7.711, 7.532], [4.287, 8.587, 9.519], [8.717, 4.53, 4.743], [4.506, 7.413, 5.715], [9.854, 5.406, 9.127], [0.741, 8.502, 2.913], [3.574, 2.266, 6.792], [5.32, 1.599, 4.641], [6.954, 9.226, 5.467], [0.993, 1.155, 7.18], [5.923, 6.314, 7.833], [2.673, 3.895, 8.301], [5.342, 3.931, 3.304], [0.146, 9.942, 5.111], [4.611, 4.76, 0.404], [0.12, 4.262, 6.728], [10.063, 6.042, 2.04], [7.246, 3.897, 0.597], [0.643, 2.796, 9.336], [0.879, 0.936, 0.88], [3.133, 9.904, 1.329], [1.731, 9.103, 9.576], [7.91, 4.025, 8.056], [9.016, 7.275, 4.164], [7.312, 9.141, 8.145], [5.24, 3.459, 8.42], [3.791, 9.838, 6.375], [10.072, 3.469, 1.458], [2.114, 4.708, 1.206], [2.313, 0.291, 3.725], [6.516, 6.227, 5.181], [6.423, 8.984, 0.69], [8.777, 8.209, 1.637], [2.14, 8.231, 5.047]], "Si": [[3.335, 5.705, 0.805], [10.192, 2.203, 0.435], [5.371, 6.154, 6.331], [2.136, 0.204, 0.159], [3.26, 8.36, 6.18], [10.095, 0.965, 6.085], [1.305, 9.318, 4.197], [9.717, 7.494, 2.749], [4.019, 3.72, 7.395], [3.638, 0.245, 2.795], [2.863, 8.013, 9.089], [7.298, 10.016, 6.778], [5.48, 2.372, 3.255], [7.238, 2.281, 0.855], [7.304, 7.75, 1.175], [10.108, 3.841, 5.129], [9.208, 4.92, 7.709]]}}, "structure_relaxed_by_dft": {"cubic_cell_side_angstrom": 10.241, "positions_angstrom": {"Al": [[1.929, 2.188, 8.159], [0.81, 4.601, 2.409], [4.664, 1.021, 6.135], [8.256, 6.127, 5.193]], "Mg": [[8.841, 5.146, 0.595], [6.955, 2.381, 8.139], [4.646, 8.436, 1.383], [5.99, 8.157, 4.214], [4.395, 2.696, 10.129], [5.611, 5.395, 2.242], [7.571, 7.28, 8.27], [5.909, 9.878, 9.331], [1.382, 4.773, 9.427], [6.246, 4.973, 9.313]], "O": [[7.448, 6.605, 10.214], [1.017, 4.295, 4.086], [2.637, 6.518, 9.79], [6.817, 1.914, 2.39], [3.954, 6.667, 1.896], [9.977, 2.234, 5.077], [6.148, 1.662, 10.035], [6.541, 7.104, 2.442], [8.641, 1.722, 0.294], [8.577, 0.798, 6.778], [2.921, 1.349, 9.496], [4.369, 4.844, 6.275], [4.689, 9.327, 3.202], [8.686, 6.289, 6.94], [4.205, 1.705, 2.41], [6.061, 0.842, 7.272], [2.68, 7.703, 7.544], [4.327, 8.582, 9.538], [8.708, 4.53, 4.729], [4.494, 7.407, 5.691], [9.86, 5.421, 9.125], [0.738, 8.491, 2.932], [3.55, 2.249, 6.783], [5.389, 1.601, 4.695], [6.948, 9.201, 5.503], [0.956, 1.167, 7.181], [5.906, 6.311, 7.812], [2.687, 3.894, 8.288], [5.34, 3.926, 3.319], [0.109, 9.926, 5.132], [4.591, 4.719, 0.37], [0.101, 4.238, 6.731], [10.064, 6.038, 2.048], [7.211, 3.947, 0.675], [0.649, 2.814, 9.337], [0.855, 0.936, 0.863], [3.137, 9.923, 1.338], [1.763, 9.113, 9.578], [7.918, 4.036, 8.107], [8.977, 7.285, 4.145], [7.36, 9.151, 8.175], [5.255, 3.458, 8.36], [3.778, 9.821, 6.346], [10.06, 3.481, 1.46], [2.115, 4.71, 1.195], [2.304, 0.261, 3.756], [6.511, 6.233, 5.17], [6.436, 9.021, 0.727], [8.8, 8.215, 1.611], [2.095, 8.205, 5.072]], "Si": [[3.352, 5.692, 0.809], [10.186, 2.223, 0.431], [5.358, 6.149, 6.306], [2.133, 0.214, 0.172], [3.249, 8.343, 6.172], [10.061, 0.974, 6.075], [1.282, 9.307, 4.221], [9.709, 7.495, 2.746], [4.015, 3.706, 7.349], [3.631, 0.226, 2.825], [2.898, 8.021, 9.099], [7.291, 10.005, 6.796], [5.49, 2.369, 3.29], [7.224, 2.315, 0.879], [7.314, 7.771, 1.167], [10.098, 3.84, 5.119], [9.211, 4.923, 7.715]]}}, "run_times": ["a learned potential's quench at 7 K/ps in LAMMPS, 4 melts to a run, 4 runs (398 to 401 atoms): 3,925 to 5,090 s each on 4 vCPUs (AMD EPYC).", "a learned potential's quench of 6 small cells in LAMMPS (79 atoms): 285 s on 4 vCPUs (AMD EPYC).", "r²SCAN relaxation, 6 runs (79 to 81 atoms): 26 to 62 s each on 16 vCPUs (Intel Xeon).", "r²SCAN single point, 6 runs (79 to 81 atoms): 8 to 13 s each on 16 vCPUs (Intel Xeon).", "HSE06 single point, 6 runs (79 to 81 atoms): 21 to 46 s each on 16 vCPUs (Intel Xeon)."]}